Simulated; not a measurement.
{"material": "C2/m TaTe₂(20-1) on Fm-3m PbSe(110)", "family": "metals on semiconductors and insulators", "design": {"substrate": "PbSe", "film": "TaTe2", "fit": 1}, "method": "One abrupt interface between two stoichiometric slabs in vacuum, at 0 K, with the film strained to the substrate. Indices are on the axes of each space group's standard setting. Each crystal was relaxed beforehand in r²SCAN+rVV10 in VASP. The learned potential PET-MAD ranked its faces and endings, and with D3 chose the arrangement, and but for magnetic metals and some other magnets set the film's thinning and inner displacements and each slab's far face, which DFT holds as they are. r²SCAN+rVV10 in our DFT code (PAW, 480 eV, dipole correction) relaxed up to 6 Å on each side of the interface, and the same atoms of each slab alone, for up to three pairs of endings. The values are those of the pair with the highest work of separation less the cost of its two cuts, which is the potential's less what the bare slabs gain in DFT. Band edges are those of the unstrained bulk crystals in HSE06, plus any spin–orbit shift, lined up by the atoms' potentials in each slab's middle, and followed to the interface along any field there. The spin–orbit shifts of PbSe are HSE06's own, on that build. They're how far the whole zone's edges move, against the mean potential, when the coupling is turned on.", "check_against_measurements": {"summary": "The barriers were compared with published measurements on 249 pairs, whatever face was measured and with a pair's two barriers related by its measured gap, and were 0.45 eV off for electrons and 0.53 for holes (root mean square), with the largest misses on wide gaps. Their differences between two substrates under one metal beat predicting none, though for electrons only narrowly without the gaps of over 5 eV, but those between two metals on one substrate didn't: they were 0.44 eV off against 0.38, though 70% of those measured at 0.2 eV or more had the right sign. The works were compared with those of 62 pairs, mostly from liquid drops on ceramics or glass and then raised by 28% (the median by which the solid metals' calculated surface energies exceed their liquids' measured surface tensions), and were 0.76 J/m² too high on average, most of all on nitrides, SiC and diamond, and their differences were worse than predicting none (1.04 against 0.54 J/m²). The dipole is unchecked. Where two metals' barriers were calculated to differ by 0.65 eV or more, the measured difference was typically a third of that, so a ranking of metals is the calculation's, and may not hold in real contacts. The 25 electron barriers that were calculated at 0.6 eV or less, with 1.5 eV or more for holes, were 0.5 eV too low on average. About a fifth of the library was added after this comparison: most of its magnets, ordered alloys and semimetals, every crystal of over 24 atoms, and those with Pr, Nd or a noble gas. Eleven electron barriers with those metals, seven of them Cr's, were then 0.77 eV off, or 0.43 without Cr on BN, which was 2.2 eV too low. Three more were stopped unfinished.", "properties": {"electron barrier": {"bar": "missed, with an error in a change of substrate of 0.63 eV, against a bar of 0.40 and 1.31 for predicting no change", "least_change_taken_as_resolved": "0.65 eV"}, "hole barrier": {"bar": "missed, with an error in a change of substrate of 0.80 eV, against a bar of 0.40 and 1.71 for predicting no change", "least_change_taken_as_resolved": "0.8 eV"}}, "failed": {"a barrier's change between two metals on one substrate": "an error of 0.44 eV, against a bar of 0.40 and 0.38 for predicting no change", "work of separation": "an error in a change of 1.04 J/m², against a bar of 0.45 and 0.54 for predicting no change"}}, "known_limit": "Against measurements of liquid metals on crystals with a gap, this method's works of separation did worse than predicting no change. They are those of ideal, clean faces, and can be many times the measured ones, above all on diamond, SiC and nitrides. Our DFT code often warns that a k-mesh, which is shifted off Γ, lacks the crystal's symmetry. For 107 bulk crystals with that warning, the HSE06 gaps were within 0.1 eV of VASP's. Its effect on the slabs is untested.", "warnings": ["Nothing tests how far the two crystals would react in time, or whether this interface could be grown. Other faces, endings or oxygen contents can give very different values."], "caution": "Some of these results are doubtful; see the notes after them.", "substrate": {"formula": "PbSe", "space_group": "Fm-3m", "lattice_lengths_A": [6.145, 6.145, 6.145], "face": "(110)", "cells_in_the_ending": 1, "outer_planes_before_relaxing": "PbSe, PbSe at 2.2 Å", "on_the_relaxed_bare_face": "each element's outermost atom lies at a depth of 0.0 Å for Se and 0.0 Å for Pb", "hse06_gap_eV": 0.15, "r2scan_rvv10_gap_without_spin_orbit_coupling_eV": 0.57, "spin_orbit_coupling_included": true, "bare_ionisation_energy_eV": 4.63, "bare_electron_affinity_eV": 4.47}, "film": {"formula": "TaTe2", "space_group": "C2/m", "lattice_lengths_A": [14.91, 3.671, 9.456], "face": "(20-1)", "cells_in_the_ending": 1, "outer_planes_before_relaxing": "Te₂, Te at 0.6 Å, Ta₃ at 2.0 Å", "on_the_relaxed_bare_face": "each element's outermost atom lies at a depth of 0.0 Å for Te and 2.0 Å for Ta", "note": "The lattice lengths are the unstrained crystal's, and the bare levels the strained film's.", "bare_work_function_eV": 4.9}, "fit": "4 cells of TaTe₂(20-1) on 5 of PbSe(110), with [132] along [1-11], in 133.5 Å² and 182 atoms; the film is strained by −1.6% and −4.5% in the plane and +2.8% along its normal", "values": {"electron_barrier_eV": 0.12, "hole_barrier_eV": 0.03, "work_of_separation_J_per_m2": 0.33, "shortest_distance_across_A": 3.42, "interface_dipole_eV": 0.3}, "standard_errors": {"electron_barrier_eV": 0.2, "hole_barrier_eV": 0.2, "interface_dipole_eV": 0.2}, "definitions": {"electron_barrier_eV": "The substrate's conduction edge less the Fermi level.", "hole_barrier_eV": "The Fermi level less the substrate's valence edge.", "work_of_separation_J_per_m2": "The energy to part the interface into two relaxed slabs, with the film still strained.", "shortest_distance_across_A": "The shortest distance between an atom of the substrate and one of the film.", "interface_dipole_eV": "How far joining raises the film's levels against the substrate's, from where a common vacuum level puts them.", "standard_errors": "Rough allowances for tied endings, a field in a slab, charge in r²SCAN's bands or a semimetal's gap on the k-mesh. They aren't statistical, and leave out the method's own error."}, "search": ["the learned potential PET-MAD, with D3's dispersion, relaxed 32 placings, and has a work of separation of 0.43 J/m² for this one", "PbSe ends, before relaxing and in one cell of its face, in PbSe, PbSe at 2.2 Å", "TaTe₂ ends, before relaxing and in one cell of its face, in Te₂, Te at 0.6 Å, Ta₃ at 2.0 Å"], "other_endings": [], "bonding": "shortest distance across 3.42 Å (Te–Se, the film's atom first); contacts within 1.17 times their covalent radii and 0.7 Å of both atoms' shortest: none", "structure": {"cell_A": [[-8.69, 6.145, 0.0], [-4.345, -12.29, 0.0], [0.0, 0.0, 50.4]], "symbols": "Pb Se Pb Se Pb Se Pb Se Pb Se Pb Se Pb Se Pb Se Pb Se Pb Se Pb Se Pb Se Pb Se Pb Se Pb Se Pb Se Pb Se Pb Se Pb Se Pb Se Pb Se Pb Se Pb Se Pb Se Pb Se Pb Se Pb Se Pb Se Pb Se Pb Se Pb Se Pb Se Pb Se Pb Se Pb Se Pb Se Pb Se Pb Se Pb Se Pb Se Pb Se Pb Se Pb Se Pb Se Pb Se Pb Se Pb Se Pb Se Pb Se Pb Se Pb Se Pb Se Pb Se Pb Se Pb Se Te Te Te Ta Ta Ta Te Te Te Te Te Te Ta Ta Ta Te Te Te Te Te Te Ta Ta Ta Te Te Te Te Te Te Ta Ta Ta Te Te Te Te Te Te Ta Ta Ta Te Te Te Te Te Te Ta Ta Ta Te Te Te Te Te Te Ta Ta Ta Te Te Te Te Te Te Ta Ta Ta Te Te Te", "substrate_atoms": 110, "positions_from_the_learned_potential_A": [[-8.69, -5.95, 7.42], [-8.69, -3.16, 7.39], [-6.52, -3.06, 9.33], [-6.52, -6.15, 9.35], [-8.69, -6.12, 11.74], [-8.69, -3.11, 11.74], [-6.52, -3.07, 13.82], [-6.52, -6.14, 13.82], [-8.69, -6.14, 15.99], [-8.69, -3.07, 15.99], [-6.52, -3.07, 18.16], [-6.52, -6.14, 18.16], [-8.69, -6.14, 20.34], [-8.69, -3.07, 20.34], [-6.52, -3.07, 22.51], [-6.52, -6.14, 22.51], [-8.69, -6.09, 24.63], [-8.7, -3.12, 24.56], [-6.53, -3.03, 26.95], [-6.55, -6.13, 26.94], [-8.74, -5.88, 28.94], [-8.73, -3.05, 28.88], [-8.69, 0.2, 7.42], [-8.69, 2.99, 7.39], [-6.52, 3.08, 9.33], [-6.52, -0.01, 9.35], [-8.69, 0.03, 11.74], [-8.69, 3.04, 11.74], [-6.52, 3.07, 13.82], [-6.52, 0.0, 13.82], [-8.69, 0.0, 15.99], [-8.69, 3.07, 15.99], [-6.52, 3.07, 18.16], [-6.52, 0.0, 18.16], [-8.69, 0.0, 20.34], [-8.69, 3.07, 20.34], [-6.52, 3.07, 22.51], [-6.52, 0.0, 22.51], [-8.68, 0.05, 24.66], [-8.67, 3.03, 24.55], [-6.52, 3.1, 26.97], [-6.5, 0.02, 27.09], [-8.69, 0.18, 29.05], [-8.69, 3.06, 28.85], [-4.34, -5.95, 7.42], [-4.35, -3.16, 7.39], [-2.18, -3.06, 9.33], [-10.86, -0.01, 9.35], [-4.34, -6.12, 11.74], [-4.34, -3.11, 11.74], [-2.17, -3.07, 13.82], [-2.17, -6.14, 13.82], [-4.35, -6.14, 15.99], [-4.35, -3.07, 15.99], [-2.17, -3.07, 18.16], [-2.17, -6.14, 18.16], [-4.35, -6.14, 20.34], [-4.35, -3.07, 20.34], [-2.17, -3.07, 22.51], [-2.17, -6.14, 22.51], [-4.34, -6.09, 24.63], [-4.36, -3.11, 24.55], [-2.16, -3.04, 26.93], [-10.8, 0.01, 26.9], [-4.33, -6.01, 28.86], [-4.33, -3.19, 28.79], [-4.34, 0.2, 7.42], [-4.35, 2.99, 7.39], [-6.52, -9.21, 9.33], [-2.17, -0.01, 9.35], [-4.34, 0.03, 11.74], [-4.34, 3.04, 11.74], [-6.52, -9.22, 13.82], [-2.17, 0.0, 13.82], [-4.35, 0.0, 15.99], [-4.35, 3.07, 15.99], [-6.52, -9.22, 18.16], [-2.17, 0.0, 18.16], [-4.35, 0.0, 20.34], [-4.35, 3.07, 20.34], [-6.52, -9.22, 22.51], [-2.17, 0.0, 22.51], [-4.34, 0.06, 24.67], [-4.33, 3.03, 24.57], [-6.51, -9.2, 27.0], [-2.19, 0.02, 27.05], [-4.32, 0.3, 29.16], [-8.7, -9.21, 28.92], [-4.34, -12.09, 7.42], [-4.35, -9.3, 7.39], [-10.87, -3.06, 9.33], [-10.86, -6.15, 9.35], [-4.34, -12.26, 11.74], [-4.34, -9.25, 11.74], [-10.86, -3.07, 13.82], [-10.86, -6.14, 13.82], [0.0, 0.0, 15.99], [-4.35, -9.22, 15.99], [-10.86, -3.07, 18.16], [-10.86, -6.14, 18.16], [-4.35, -12.29, 20.34], [-4.35, -9.22, 20.34], [-10.86, -3.07, 22.51], [-10.86, -6.14, 22.51], [-4.36, -12.23, 24.65], [-4.36, -9.26, 24.56], [-10.89, -3.03, 26.96], [-10.87, -6.12, 26.93], [-4.3, -12.13, 28.99], [-4.33, -9.26, 28.92], [-10.11, -7.02, 43.01], [-7.25, -8.97, 42.97], [-3.24, -0.34, 42.53], [-8.74, -5.7, 41.05], [-4.93, 3.4, 40.99], [-6.57, -10.53, 40.92], [-1.21, -0.53, 39.48], [-8.04, -7.28, 39.02], [-4.11, 1.54, 38.96], [-3.24, -0.47, 35.94], [-10.17, -7.04, 36.13], [-7.26, -9.17, 35.68], [-1.73, 1.02, 34.1], [-11.97, -6.8, 34.0], [-9.48, -8.58, 34.04], [-4.1, 1.42, 32.6], [-1.17, -0.73, 32.18], [-8.11, -7.29, 32.06], [-9.02, 3.74, 43.01], [-6.17, 1.79, 42.97], [-6.5, -1.88, 42.53], [-7.65, 5.05, 41.05], [-8.19, 1.86, 40.99], [-5.48, 0.22, 40.92], [-4.47, -2.06, 39.48], [-6.95, 3.47, 39.02], [-7.37, 0.0, 38.96], [-6.53, -2.03, 36.09], [-9.1, 3.83, 35.87], [-6.16, 1.61, 35.61], [-5.27, -0.7, 34.12], [-2.59, -2.46, 34.04], [-8.37, 2.15, 33.96], [-7.39, -0.11, 32.41], [-4.46, -2.17, 32.03], [-6.99, 3.52, 32.03], [-3.59, -3.95, 43.01], [-9.43, 0.25, 42.97], [-9.75, -3.42, 42.53], [-2.22, -2.63, 41.05], [-2.76, -5.82, 40.99], [-8.74, -1.32, 40.92], [-7.73, -3.6, 39.48], [-1.52, -4.21, 39.02], [-10.63, -1.53, 38.96], [-9.75, -3.56, 36.03], [-3.63, -3.97, 36.14], [-9.34, 0.12, 35.65], [-8.46, -2.15, 34.07], [-5.48, -3.75, 34.09], [-2.82, -5.49, 34.06], [-10.63, -1.61, 32.41], [-7.64, -3.85, 32.21], [-1.61, -4.18, 32.0], [-6.85, -5.48, 43.01], [-4.0, -7.43, 42.97], [-4.32, -11.1, 42.53], [-5.48, -4.17, 41.05], [-6.02, -7.36, 40.99], [-3.31, -9.0, 40.92], [-10.99, -5.13, 39.48], [-4.78, -5.75, 39.02], [-5.2, -9.21, 38.96], [-4.22, -11.19, 36.06], [-6.94, -5.43, 35.94], [-3.95, -7.61, 35.57], [-11.61, -3.7, 34.03], [-9.12, -5.51, 34.05], [-6.28, -7.16, 34.07], [-5.17, -9.29, 32.44], [-10.94, -5.24, 31.91], [-4.82, -5.72, 32.2]], "relaxed_positions_A": [[-8.69, -5.95, 7.42], [-8.69, -3.16, 7.39], [-6.52, -3.06, 9.33], [-6.52, -6.15, 9.35], [-8.69, -6.12, 11.74], [-8.69, -3.11, 11.74], [-6.52, -3.07, 13.82], [-6.52, -6.14, 13.82], [-8.69, -6.14, 15.99], [-8.69, -3.07, 15.99], [-6.52, -3.07, 18.16], [-6.52, -6.14, 18.16], [-8.69, -6.14, 20.34], [-8.69, -3.07, 20.34], [-6.52, -3.07, 22.51], [-6.52, -6.14, 22.51], [-8.69, -6.06, 24.59], [-8.7, -3.12, 24.59], [-6.53, -3.0, 26.95], [-6.55, -6.12, 26.93], [-8.72, -5.89, 28.87], [-8.72, -3.03, 28.89], [-8.69, 0.2, 7.42], [-8.69, 2.99, 7.39], [-6.52, 3.08, 9.33], [-6.52, -0.01, 9.35], [-8.69, 0.03, 11.74], [-8.69, 3.04, 11.74], [-6.52, 3.07, 13.82], [-6.52, 0.0, 13.82], [-8.69, 0.0, 15.99], [-8.69, 3.07, 15.99], [-6.52, 3.07, 18.16], [-6.52, 0.0, 18.16], [-8.69, 0.0, 20.34], [-8.69, 3.07, 20.34], [-6.52, 3.07, 22.51], [-6.52, 0.0, 22.51], [-8.68, 0.09, 24.6], [-8.68, 3.03, 24.58], [-6.52, 3.13, 26.96], [-6.51, 0.04, 27.05], [-8.71, 0.18, 28.96], [-8.7, 3.06, 28.88], [-4.34, -5.95, 7.42], [-4.35, -3.16, 7.39], [-2.18, -3.06, 9.33], [-10.86, -0.01, 9.35], [-4.34, -6.12, 11.74], [-4.34, -3.11, 11.74], [-2.17, -3.07, 13.82], [-2.17, -6.14, 13.82], [-4.35, -6.14, 15.99], [-4.35, -3.07, 15.99], [-2.17, -3.07, 18.16], [-2.17, -6.14, 18.16], [-4.35, -6.14, 20.34], [-4.35, -3.07, 20.34], [-2.17, -3.07, 22.51], [-2.17, -6.14, 22.51], [-4.34, -6.06, 24.59], [-4.35, -3.11, 24.58], [-2.16, -3.01, 26.93], [-10.8, 0.03, 26.88], [-4.31, -6.01, 28.8], [-4.33, -3.18, 28.83], [-4.34, 0.2, 7.42], [-4.35, 2.99, 7.39], [-6.52, -9.21, 9.33], [-2.17, -0.01, 9.35], [-4.34, 0.03, 11.74], [-4.34, 3.04, 11.74], [-6.52, -9.22, 13.82], [-2.17, 0.0, 13.82], [-4.35, 0.0, 15.99], [-4.35, 3.07, 15.99], [-6.52, -9.22, 18.16], [-2.17, 0.0, 18.16], [-4.35, 0.0, 20.34], [-4.35, 3.07, 20.34], [-6.52, -9.22, 22.51], [-2.17, 0.0, 22.51], [-4.34, 0.09, 24.6], [-4.33, 3.02, 24.59], [-6.52, -9.16, 26.98], [-2.2, 0.03, 27.02], [-4.34, 0.27, 29.01], [-8.7, -9.2, 28.93], [-4.34, -12.09, 7.42], [-4.35, -9.3, 7.39], [-10.87, -3.06, 9.33], [-10.86, -6.15, 9.35], [-4.34, -12.26, 11.74], [-4.34, -9.25, 11.74], [-10.86, -3.07, 13.82], [-10.86, -6.14, 13.82], [0.0, 0.0, 15.99], [-4.35, -9.22, 15.99], [-10.86, -3.07, 18.16], [-10.86, -6.14, 18.16], [-4.35, -12.29, 20.34], [-4.35, -9.22, 20.34], [-10.86, -3.07, 22.51], [-10.86, -6.14, 22.51], [-4.35, -12.19, 24.6], [-4.35, -9.25, 24.59], [-10.88, -3.0, 26.95], [-10.87, -6.12, 26.93], [-4.32, -12.11, 28.92], [-4.34, -9.25, 28.92], [-10.16, -6.78, 43.2], [-7.31, -8.73, 43.15], [-3.29, -0.1, 42.72], [-8.79, -5.46, 41.24], [-4.99, 3.64, 41.17], [-6.62, -10.29, 41.11], [-1.27, -0.28, 39.66], [-8.09, -7.04, 39.2], [-4.17, 1.78, 39.14], [-3.23, -0.35, 36.1], [-10.16, -6.93, 36.21], [-7.24, -9.03, 35.71], [-1.83, 1.1, 34.17], [-11.93, -6.63, 34.08], [-9.47, -8.48, 34.13], [-4.13, 1.58, 32.59], [-1.19, -0.61, 32.27], [-8.11, -7.15, 32.15], [-9.08, 3.98, 43.2], [-6.22, 2.03, 43.15], [-6.55, -1.64, 42.72], [-7.71, 5.29, 41.24], [-8.25, 2.1, 41.17], [-5.54, 0.46, 41.11], [-4.52, -1.82, 39.66], [-7.01, 3.71, 39.2], [-7.42, 0.24, 39.14], [-6.54, -1.88, 36.11], [-9.11, 3.93, 35.91], [-6.17, 1.71, 35.69], [-5.18, -0.51, 34.19], [-2.7, -2.35, 34.11], [-8.39, 2.23, 34.04], [-7.38, 0.02, 32.51], [-4.5, -2.01, 32.04], [-7.0, 3.64, 32.12], [-3.65, -3.71, 43.2], [-9.48, 0.49, 43.15], [-9.81, -3.18, 42.72], [-2.28, -2.39, 41.24], [-2.82, -5.58, 41.17], [-8.79, -1.08, 41.11], [-7.78, -3.36, 39.66], [-1.58, -3.97, 39.2], [-10.68, -1.29, 39.14], [-9.79, -3.44, 36.09], [-3.62, -3.88, 36.25], [-9.39, 0.21, 35.7], [-8.51, -2.02, 34.13], [-5.4, -3.6, 34.15], [-2.93, -5.42, 34.14], [-10.67, -1.48, 32.46], [-7.67, -3.7, 32.3], [-1.64, -4.08, 32.1], [-6.91, -5.24, 43.2], [-4.05, -7.19, 43.15], [-4.38, -10.86, 42.72], [-5.54, -3.93, 41.24], [-6.08, -7.12, 41.17], [-3.36, -8.76, 41.11], [-11.04, -4.89, 39.66], [-4.84, -5.51, 39.2], [-5.25, -8.97, 39.14], [-4.28, -11.08, 36.13], [-6.95, -5.29, 35.97], [-3.96, -7.53, 35.67], [-11.67, -3.59, 34.09], [-9.22, -5.39, 34.09], [-6.21, -6.98, 34.13], [-5.22, -9.17, 32.52], [-10.99, -5.1, 31.93], [-4.86, -5.57, 32.18]], "largest_force_eV_per_A": 0.06}, "notes_on_the_results": {"warnings": ["Spin–orbit coupling may close or invert PbSe's gap, so its edges may be out by a few tenths of an eV.", "The Fermi level has reached r²SCAN's own valence band, whose carriers hold it back, so the barriers are less sure. The edges are read just behind the relaxed atoms.", "The comparison with measurements had no search of the whole zone, and took every spin–orbit shift from r²SCAN, so it doesn't test how the edges of PbSe are found here."]}, "run_times": ["structure search with the learned potential PET-MAD and D3 (182 atoms): 162 s on 16 vCPUs (Intel Xeon).", "r²SCAN+rVV10 potentials and edges of a bulk crystal in our DFT code (2 atoms): 4 s on 16 vCPUs (AMD EPYC).", "HSE06 band edges of a bulk crystal in our DFT code (2 atoms): 6 s on 16 vCPUs (AMD EPYC).", "r²SCAN+rVV10 relaxation of a slab in our DFT code, 3 runs (72 to 182 atoms): 170 to 3,683 s each on 16 vCPUs (Intel Xeon).", "r²SCAN+rVV10 single point of a slab in our DFT code (182 atoms): 634 s on 60 vCPUs (Intel Xeon).", "r²SCAN+rVV10 single point of a slab in our DFT code, 2 runs (72 to 110 atoms): 281 to 465 s each on 16 vCPUs (Intel Xeon).", "HSE06 band edges of PbSe, at listed points and over the zone, in our DFT code (2 atoms): 9 s on 16 vCPUs (Intel Xeon).", "HSE06 band edges of PbSe over the zone, without and with spin–orbit coupling, each started from r²SCAN, in our DFT code (2 atoms): 41 s on 16 vCPUs (Intel Xeon)."]}